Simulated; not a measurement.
{"formula": "ZnIn3AsTe4", "space_group": "P1", "property": "Seebeck coefficient against doping and temperature", "of": {"carriers": "electrons"}, "method": {"name": "Boltzmann equation at a constant relaxation time, on r²SCAN's bands with spin–orbit coupling and without rVV10", "program": "The DFT code and BoltzTraP2 26.3.1", "known_error": "In our tests on 18 doped crystals with gaps under 1 eV in r²SCAN, it missed 76 measured coefficients by 24 μV/K in the median, and nine in ten by under 100."}, "notes": ["BoltzTraP2 interpolated the bands from 441 k-points that symmetry leaves distinct, and misses further points near the edges by about 4 meV.", "Each mass is that of one parabolic band with as many electrons and the same conductivity or Seebeck coefficient.", "The values without an axis are for grains of all orientations side by side. In so low a symmetry the axes are the conductivity's principal ones, which are found anew at each doping and temperature.", "While one sign of carrier conducts, the coefficient depends on how the relaxation time changes with energy, and not on its length. The second set of values has scattering in proportion to the density of states, which in doped crystals missed measurements by more, nearly always falling short, and sometimes had the wrong sign.", "Doping only moves the Fermi level in the static crystal's bands, which is crude at 10²¹ per cm³. Phonon drag and polarons are left out, and whether the crystal can be so doped or so heated isn't calculated.", "The remaining notes are on the crystal's structure and ground state.", "Without spin–orbit coupling, a narrow gap in r²SCAN+rVV10 of a compound of Sb, Te, Hg or Tl can be too wide as well as too narrow.", "With spin–orbit coupling a gap in r²SCAN+rVV10 is usually too narrow, so it needn't be nearer the real one than the gap without."], "caution": "Some of these results are doubtful; see the notes after them.", "values": {"net_doping_per_cm3": [1e+18, 1e+19, 1e+20, 1e+21], "seebeck_coefficient_microvolt_per_K": {"300 K": [-206, -70, -56, null], "600 K": [-305, -145, -110, null], "900 K": [-405, -236, -158, null]}, "seebeck_coefficient_with_scattering_by_density_of_states_microvolt_per_K": {"300 K": [-152, -30, 28, null], "600 K": [-234, -67, 42, null], "900 K": [-298, -117, 17, null]}, "seebeck_coefficient_by_axis_microvolt_per_K": {"best conducting": {"300 K": [-206, -70, -65, null], "600 K": [-306, -150, -124, null], "900 K": [-418, -252, -175, null]}, "second": {"300 K": [-206, -70, -49, null], "600 K": [-307, -142, -102, null], "900 K": [-399, -229, -154, null]}, "third": {"300 K": [-205, -69, -50, null], "600 K": [-303, -142, -98, null], "900 K": [-396, -226, -140, null]}}, "conductivity_over_relaxation_time_1e18_per_ohm_m_s": {"300 K": [0.25, 2.1, 11, null], "600 K": [0.21, 1.8, 10, null], "900 K": [0.16, 1.4, 9.0, null]}, "conductivity_over_relaxation_time_by_axis_1e18_per_ohm_m_s": {"best conducting": {"300 K": [0.26, 2.2, 14, null], "600 K": [0.22, 1.9, 13, null], "900 K": [0.18, 1.6, 11, null]}, "second": {"300 K": [0.26, 2.1, 10, null], "600 K": [0.22, 1.9, 9.8, null], "900 K": [0.17, 1.5, 8.6, null]}, "third": {"300 K": [0.23, 1.9, 9.7, null], "600 K": [0.2, 1.7, 9.0, null], "900 K": [0.15, 1.3, 7.5, null]}}, "undoped_seebeck_coefficient_microvolt_per_K": {"600 K": -488, "900 K": -307}, "undoped_seebeck_coefficient_with_scattering_by_density_of_states_microvolt_per_K": {"600 K": -769, "900 K": -510}, "undoped_seebeck_coefficient_by_axis_microvolt_per_K": {"best conducting": {"600 K": -489, "900 K": -350}, "second": {"600 K": -516, "900 K": -300}, "third": {"600 K": -458, "900 K": -267}}, "undoped_conductivity_over_relaxation_time_1e18_per_ohm_m_s": {"600 K": 0.00038, "900 K": 0.014}, "undoped_conductivity_over_relaxation_time_by_axis_1e18_per_ohm_m_s": {"best conducting": {"600 K": 0.0004, "900 K": 0.014}, "second": {"600 K": 0.00039, "900 K": 0.014}, "third": {"600 K": 0.00036, "900 K": 0.013}}, "undoped_carriers_of_each_sign_per_cm3": {"600 K": 1400000000000000.0, "900 K": 6.4e+16}, "fermi_level_above_the_conduction_band_bottom_eV": {"300 K": [0.02, 0.14, 0.39, null], "600 K": [-0.04, 0.12, 0.35, null], "900 K": [-0.15, 0.05, 0.29, null]}, "conductivity_mass_in_electron_masses": {"300 K": [0.11, 0.14, 0.25, null], "600 K": [0.13, 0.15, 0.27, null], "900 K": [0.17, 0.2, 0.31, null]}, "seebeck_mass_in_electron_masses": {"300 K": [0.1, 0.11, 0.41, null], "600 K": [0.11, 0.13, 0.43, null], "900 K": [0.17, 0.2, 0.47, null]}, "highest_power_factor_over_relaxation_time_1e10_W_per_m_K2_s": {"300 K": 7.4, "600 K": 24, "900 K": 37}, "doping_at_that_power_factor_per_cm3": {"300 K": 3e+20, "600 K": 4e+20, "900 K": 5e+20}, "seebeck_coefficient_at_that_power_factor_microvolt_per_K": {"300 K": -53, "600 K": -92, "900 K": -113}, "with_a_coefficient_of_at_least_100_microvolt_per_K": {"highest_power_factor_over_relaxation_time_1e10_W_per_m_K2_s": {"300 K": 1.2, "600 K": 22}, "doping_at_that_power_factor_per_cm3": {"300 K": 3e+18, "600 K": 3e+20}, "seebeck_coefficient_at_that_power_factor_microvolt_per_K": {"300 K": -136, "600 K": -100}}, "gap_of_these_bands_eV": 0.92}, "structure": {"cell": {"a": 6.144, "b": 7.514, "c": 7.537, "alpha": 80.52, "beta": 65.92, "gamma": 65.89}, "sites": [["Zn", "1a", 0, 0, 0], ["In", "1a", 0.2187, 0.3897, 0.1859], ["In", "1a", 0.6089, 0.192, 0.6133], ["In", "1a", 0.7928, 0.5871, 0.8097], ["As", "1a", 0.6764, 0.2766, 0.9063], ["Te", "1a", 0.085, 0.062, 0.2972], ["Te", "1a", 0.2682, 0.5254, 0.493], ["Te", "1a", 0.4283, 0.8893, 0.685], ["Te", "1a", 0.8185, 0.7157, 0.127]], "relaxed_in": "r²SCAN+rVV10", "starting_structure": "a guess, made by putting other elements into another crystal's structure, and relaxing or resizing it with learned potentials"}, "ground_state": {"method": "r²SCAN+rVV10", "program": "dft", "energy_above_hull_meV_per_atom": 1, "magnetic_order": "none"}, "notes_on_the_results": {"notes": ["The bands have a gap of 0.92 eV, against a gap of 1.15 eV without spin–orbit coupling.", "Within 0.3 eV of their bottom, the conduction bands have minima at Γ (one valley).", "The undoped values hang on the gap, and the coefficient above all on the assumption that electrons and holes have the same relaxation time. At 600 and 900 K they hold only for a perfect crystal, since a real one's defects can outnumber so few carriers. At 300 K the gap is too wide for the sums to give them.", "A null Seebeck coefficient at one doping is where the Fermi level would lie over 0.5 eV beyond the gap, which wasn't calculated.", "The highest power factor is sought among the dopings of 10¹⁷ to 10²¹ per cm³ that give the coefficient the carriers' own sign, and leave the Fermi level within 0.5 eV of the gap. At 300 and 600 K it is still rising at one of those limits. At 300 and 600 K its coefficient is under 100 μV/K in size, so the carriers' own conduction of heat would leave a poor thermoelectric."]}, "run_times": {"this_property": ["r²SCAN single point (9 atoms, 36 k-points): 15 s on 4 vCPUs (AMD EPYC).", "r²SCAN single point (9 atoms, 150 k-points): 21 s on 16 vCPUs (AMD EPYC).", "r²SCAN single point with band energies (9 atoms, 36 k-points, bands at 154 k-points): 21 s on 16 vCPUs (AMD EPYC).", "r²SCAN single point with band energies (9 atoms, 36 k-points, bands at 7 k-points): 19 s on 4 vCPUs (AMD EPYC).", "r²SCAN+SOC single point with band energies, 3 runs (9 atoms, 36 k-points): from 41 s (bands at 76 k-points) to 1.9 min (bands at 216 k-points) on 16 vCPUs (AMD EPYC), summing to 4.2 min.", "BoltzTraP2, band interpolation and Boltzmann transport (9 atoms, 10 bands, 441 irreducible k-points): 8 s on 4 vCPUs (AMD EPYC).", "BoltzTraP2, band interpolation and search for valleys (9 atoms, 10 bands, 441 irreducible k-points): 5 s on 4 vCPUs (AMD EPYC).", "Together these used 82 vCPU-minutes."]}}